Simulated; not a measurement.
{"material": "amorphous Si₆₃Ta₃₇ oxynitride with 12% N", "family": "silicate, aluminate and oxynitride glasses", "design": {"Al": 0, "Mg": 0, "Sr": 0, "La": 0, "Y": 0, "Sc": 0, "Ta": 37, "Ti": 0, "nitrogen": 12}, "nominal_atomic_percent": {"Si": 20.58, "Ta": 12.09, "O": 59.25, "N": 8.08}, "method": "One small cell of this glass, which a learned potential quenched from the melt. r²SCAN in the DFT code relaxed the atoms without spin, in a cell whose volume the potential had set, and HSE06 was run on the result. A gap lies between a cell's highest filled and lowest empty levels at Γ, so tail and defect states count. The formation energy is from the elements' crystals and O₂ and N₂ molecules, with no correction. The quench is many orders of magnitude faster than any real melt's, and the glass has no hydrogen or pores, so a deposited film may be denser or lighter. This composition may crystallise, unmix or lose nitrogen when it is really melted.", "check_against_measurements": "None of these values has been checked against measurements.", "atoms_in_the_cell": {"N": 7, "O": 46, "Si": 17, "Ta": 9}, "shows_crystalline_order": false, "formation_energy_ev_per_atom": -2.617, "r2scan_gap_ev": 3.184, "hse06_gap_ev": 4.21, "relaxation": {"converged": true, "steps": 10, "energy_change_ev": -0.323, "largest_force_left_ev_per_angstrom": 0.028}, "structure_from_the_learned_potential": {"cubic_cell_side_angstrom": 10.661, "positions_angstrom": {"N": [[9.968, 6.496, 8.683], [8.912, 7.579, 6.089], [6.571, 10.125, 0.983], [4.801, 0.84, 5.891], [10.454, 4.456, 10.61], [3.427, 0.934, 0.373], [2.548, 2.921, 6.178]], "O": [[3.733, 10.581, 3.374], [0.744, 1.122, 7.41], [4.189, 2.449, 2.482], [6.11, 0.414, 8.74], [7.971, 4.851, 9.609], [8.702, 2.371, 10.02], [3.132, 5.538, 4.699], [5.018, 7.031, 3.368], [10.151, 1.29, 3.88], [4.44, 7.359, 6.015], [3.858, 7.217, 8.753], [1.143, 9.955, 3.009], [1.676, 1.834, 2.478], [3.842, 5.121, 7.123], [7.798, 1.267, 6.069], [4.551, 6.971, 0.715], [0.082, 5.847, 5.615], [0.143, 9.167, 7.263], [2.834, 8.834, 1.407], [9.113, 6.259, 3.261], [1.881, 0.884, 4.905], [8.651, 8.723, 2.273], [2.791, 8.123, 3.984], [7.816, 0.271, 3.303], [7.073, 6.81, 1.627], [8.542, 4.891, 6.963], [9.66, 0.079, 9.102], [8.949, 3.648, 4.539], [4.573, 3.421, 4.872], [9.615, 6.868, 0.718], [0.44, 1.777, 10.584], [2.346, 3.427, 0.591], [1.969, 7.136, 6.998], [7.906, 3.83, 1.349], [7.161, 6.799, 8.116], [6.501, 9.235, 6.293], [1.48, 10.038, 9.351], [5.907, 2.194, 0.346], [9.153, 0.328, 1.038], [3.974, 9.609, 9.722], [1.492, 6.834, 10.384], [5.348, 4.887, 1.912], [3.087, 1.213, 8.36], [6.795, 2.575, 3.516], [1.504, 3.308, 8.718], [7.009, 6.049, 5.024]], "Si": [[0.985, 0.814, 3.566], [3.503, 6.708, 7.271], [8.775, 3.886, 10.63], [1.984, 2.204, 7.585], [3.835, 6.997, 4.481], [8.42, 5.731, 8.338], [1.03, 3.291, 10.279], [5.54, 6.497, 1.932], [8.632, 7.146, 1.986], [8.004, 10.157, 1.882], [3.488, 4.266, 5.755], [2.929, 2.144, 1.462], [2.691, 9.401, 2.956], [10.603, 6.189, 10.285], [2.857, 0.2, 9.622], [0.329, 10.438, 8.211], [9.626, 1.091, 10.38]], "Ta": [[5.444, 0.377, 10.554], [8.952, 5.474, 5.033], [8.369, 1.78, 4.343], [7.061, 7.422, 6.32], [6.129, 3.214, 1.913], [6.292, 0.351, 6.839], [3.675, 1.63, 4.627], [3.176, 7.824, 10.477], [0.019, 7.247, 6.975]]}}, "structure_relaxed_by_dft": {"cubic_cell_side_angstrom": 10.661, "positions_angstrom": {"N": [[9.971, 6.472, 8.635], [8.933, 7.576, 6.058], [6.531, 10.135, 1.015], [4.786, 0.83, 6.004], [10.452, 4.458, 10.573], [3.422, 0.896, 0.439], [2.56, 2.879, 6.189]], "O": [[3.72, 10.595, 3.416], [0.714, 1.141, 7.499], [4.283, 2.498, 2.36], [6.144, 0.394, 8.728], [7.965, 4.854, 9.568], [8.723, 2.385, 9.93], [3.096, 5.524, 4.698], [4.958, 7.056, 3.356], [10.189, 1.314, 3.941], [4.382, 7.365, 5.998], [3.837, 7.18, 8.752], [1.154, 10.007, 2.967], [1.827, 1.887, 2.679], [3.873, 5.085, 7.091], [7.795, 1.336, 6.04], [4.56, 6.964, 0.689], [0.072, 5.856, 5.612], [0.166, 9.159, 7.283], [2.837, 8.786, 1.438], [9.068, 6.317, 3.252], [1.883, 0.764, 5.005], [8.687, 8.761, 2.203], [2.726, 8.129, 3.998], [7.857, 0.273, 3.309], [7.044, 6.887, 1.622], [8.567, 4.861, 6.907], [9.645, 0.037, 9.127], [8.962, 3.659, 4.482], [4.485, 3.363, 4.803], [9.58, 6.852, 0.678], [0.439, 1.77, 10.579], [2.313, 3.395, 0.621], [1.95, 7.036, 7.06], [7.9, 3.808, 1.283], [7.171, 6.767, 8.043], [6.546, 9.288, 6.265], [1.478, 10.02, 9.389], [5.942, 2.18, 0.306], [9.098, 0.416, 1.033], [3.956, 9.597, 9.738], [1.483, 6.842, 10.379], [5.388, 4.91, 1.938], [3.061, 1.235, 8.436], [6.824, 2.585, 3.484], [1.511, 3.347, 8.724], [7.006, 6.037, 5.063]], "Si": [[1.025, 0.815, 3.643], [3.515, 6.664, 7.265], [8.772, 3.88, 10.572], [1.972, 2.208, 7.621], [3.769, 6.992, 4.478], [8.414, 5.691, 8.271], [1.031, 3.286, 10.279], [5.524, 6.511, 1.941], [8.618, 7.173, 1.954], [8.001, 10.184, 1.868], [3.467, 4.242, 5.731], [2.943, 2.143, 1.489], [2.69, 9.412, 2.967], [10.609, 6.192, 10.264], [2.838, 0.205, 9.675], [0.33, 10.423, 8.248], [9.618, 1.107, 10.348]], "Ta": [[5.448, 0.394, 10.554], [8.955, 5.476, 5.006], [8.393, 1.81, 4.32], [7.118, 7.452, 6.288], [6.115, 3.207, 1.897], [6.336, 0.367, 6.85], [3.635, 1.574, 4.731], [3.183, 7.836, 10.474], [0.043, 7.248, 6.97]]}}, "run_times": ["a learned potential's quench at 7 K/ps in LAMMPS, 4 melts to a run, 4 runs (398 to 401 atoms): 3,305 to 4,021 s each on 4 vCPUs (AMD EPYC).", "a learned potential's quench of 6 small cells in LAMMPS (80 atoms): 174 s on 4 vCPUs (AMD EPYC).", "r²SCAN relaxation, 6 runs (79 to 80 atoms): 81 to 176 s each on 16 vCPUs (Intel Xeon).", "r²SCAN single point, 6 runs (79 to 80 atoms): 7 to 25 s each on 16 vCPUs (Intel Xeon).", "HSE06 single point, 6 runs (79 to 80 atoms): 20 to 44 s each on 16 vCPUs (Intel Xeon)."]}